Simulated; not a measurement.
{"series": "Wet etching by F⁻, with 2 further water molecules: Si–NHSiH₃, with NH₂ or F on the centre", "what_changes": "the number of F groups on the centre", "about": "These values are gathered from the members' own records, and the series may have further members that aren't given here. A pair of members is compared in the methods that have both. The methods disagree on it if two put it in opposite orders, each by more than any stated margin, and it's otherwise too close to tell if one is within that margin. Signs are counted likewise. A percentage is null where the mean size is within the margin. Agreement between methods doesn't show that they're right.", "quantities": [{"quantity": "the free-energy barrier at 25 °C, in kJ/mol, as the largest rise from the separate reactants, their complex or an intermediate", "methods_and_checks": ["Each cluster is a free molecule, whose name gives the bond that breaks after a dash, or as atoms 1 and 2 of its SMILES, and one step's rate isn't a film's etch rate. The functionals' values are def2-TZVPD single points by PySCF 2.15.1, in SMD water unless another continuum is named, on B3LYP-D4's structures, which a learned potential proposed, and with B3LYP-D4's vibrations. Any CCSD(T) is Psi4 1.11's DLPNO, with MP2's correction to the basis limit and ωB97M-V's solvation. The separate reactants are the cluster alone, and the etchant with its waters, each at 1 mol/L but for water, which is pure. Every method's barrier is along the path whose top is the lowest found by ωB97M-V, though it may start from a minimum beside that path, and every method's highest free energy is on that same path, which needn't be the lowest by the other methods. These calculations missed their check against measurements. ωB97M-V's barriers are 13 kJ/mol (17%) off on average for molecules in water, and order 49 of 53 clearly different pairs rightly, but its differences are about as far off as the measured ones are large. Against films' etch rates it's 27 kJ/mol (30%) off for Si, Ge and their compounds, and 44 (54%) too low for metals' oxides. It orders only 24 of 35 clear pairs of films rightly, and wrongly makes nitride faster than silica in dilute HF, and Ge slower than Si in H₂O₂."], "members": [{"member": "Si(NH₂)₂F–NHSiH₃", "note": "Associative.", "ωB97M-V": 73.7, "PBE0-D3(BJ)": 74.7, "r²SCAN-D4": 77.4, "LC-ωPBE-D3(BJ)": 77.4, "CCSD(T)": 81.8, "ωB97M-V in C-PCM": 67.4}, {"member": "SiF₃–NHSiH₃", "note": "Associative.", "ωB97M-V": 51.8, "PBE0-D3(BJ)": 44.9, "r²SCAN-D4": 37.4, "LC-ωPBE-D3(BJ)": 44.7, "CCSD(T)": 61.6, "ωB97M-V in C-PCM": 49.6}], "agreement": {"margin": 4.0, "all methods": {"on_each_member's_sign": {"agree": 2, "disagree": 0}, "on_each_pair's_order": {"agree": 1, "disagree": 0}}, "PBE0-D3(BJ) against ωB97M-V": {"on_each_member's_sign": {"agree": 2, "disagree": 0}, "on_each_pair's_order": {"agree": 1, "disagree": 0}, "mean_difference": -2.95, "mean_absolute_difference_as_percent_of_the_mean_size": 6.3, "mean_absolute_difference_in_changes_between_members_as_percent_of_their_mean_size": 36.1}, "r²SCAN-D4 against ωB97M-V": {"on_each_member's_sign": {"agree": 2, "disagree": 0}, "on_each_pair's_order": {"agree": 1, "disagree": 0}, "mean_difference": -5.35, "mean_absolute_difference_as_percent_of_the_mean_size": 14.4, "mean_absolute_difference_in_changes_between_members_as_percent_of_their_mean_size": 82.6}, "LC-ωPBE-D3(BJ) against ωB97M-V": {"on_each_member's_sign": {"agree": 2, "disagree": 0}, "on_each_pair's_order": {"agree": 1, "disagree": 0}, "mean_difference": -1.7, "mean_absolute_difference_as_percent_of_the_mean_size": 8.6, "mean_absolute_difference_in_changes_between_members_as_percent_of_their_mean_size": 49.3}, "CCSD(T) against ωB97M-V": {"on_each_member's_sign": {"agree": 2, "disagree": 0}, "on_each_pair's_order": {"agree": 1, "disagree": 0}, "mean_difference": 8.95, "mean_absolute_difference_as_percent_of_the_mean_size": 14.3, "mean_absolute_difference_in_changes_between_members_as_percent_of_their_mean_size": 7.8}, "ωB97M-V in C-PCM against ωB97M-V": {"on_each_member's_sign": {"agree": 2, "disagree": 0}, "on_each_pair's_order": {"agree": 1, "disagree": 0}, "mean_difference": -4.25, "mean_absolute_difference_as_percent_of_the_mean_size": 6.8, "mean_absolute_difference_in_changes_between_members_as_percent_of_their_mean_size": 18.7}}}, {"quantity": "the path's highest free energy above the separate reactants at 25 °C, in kJ/mol", "methods_and_checks": ["Each cluster is a free molecule, whose name gives the bond that breaks after a dash, or as atoms 1 and 2 of its SMILES, and one step's rate isn't a film's etch rate. The functionals' values are def2-TZVPD single points by PySCF 2.15.1, in SMD water unless another continuum is named, on B3LYP-D4's structures, which a learned potential proposed, and with B3LYP-D4's vibrations. Any CCSD(T) is Psi4 1.11's DLPNO, with MP2's correction to the basis limit and ωB97M-V's solvation. The separate reactants are the cluster alone, and the etchant with its waters, each at 1 mol/L but for water, which is pure. Every method's barrier is along the path whose top is the lowest found by ωB97M-V, though it may start from a minimum beside that path, and every method's highest free energy is on that same path, which needn't be the lowest by the other methods. These calculations missed their check against measurements. ωB97M-V's barriers are 13 kJ/mol (17%) off on average for molecules in water, and order 49 of 53 clearly different pairs rightly, but its differences are about as far off as the measured ones are large. Against films' etch rates it's 27 kJ/mol (30%) off for Si, Ge and their compounds, and 44 (54%) too low for metals' oxides. It orders only 24 of 35 clear pairs of films rightly, and wrongly makes nitride faster than silica in dilute HF, and Ge slower than Si in H₂O₂."], "members": [{"member": "Si(NH₂)₂F–NHSiH₃", "ωB97M-V": 71.4, "PBE0-D3(BJ)": 73.9, "r²SCAN-D4": 68.8, "LC-ωPBE-D3(BJ)": 77.4, "CCSD(T)": 78.5, "ωB97M-V in C-PCM": 62.6}, {"member": "SiF₃–NHSiH₃", "ωB97M-V": 14.9, "PBE0-D3(BJ)": 17.8, "r²SCAN-D4": 10.9, "LC-ωPBE-D3(BJ)": 19.7, "CCSD(T)": 16.8, "ωB97M-V in C-PCM": 17.2}], "agreement": {"margin": 4.0, "all methods": {"on_each_member's_sign": {"agree": 2, "disagree": 0}, "on_each_pair's_order": {"agree": 1, "disagree": 0}}, "PBE0-D3(BJ) against ωB97M-V": {"on_each_member's_sign": {"agree": 2, "disagree": 0}, "on_each_pair's_order": {"agree": 1, "disagree": 0}, "mean_difference": 2.7, "mean_absolute_difference_as_percent_of_the_mean_size": 6.3, "mean_absolute_difference_in_changes_between_members_as_percent_of_their_mean_size": 0.7}, "r²SCAN-D4 against ωB97M-V": {"on_each_member's_sign": {"agree": 2, "disagree": 0}, "on_each_pair's_order": {"agree": 1, "disagree": 0}, "mean_difference": -3.3, "mean_absolute_difference_as_percent_of_the_mean_size": 7.6, "mean_absolute_difference_in_changes_between_members_as_percent_of_their_mean_size": 2.5}, "LC-ωPBE-D3(BJ) against ωB97M-V": {"on_each_member's_sign": {"agree": 2, "disagree": 0}, "on_each_pair's_order": {"agree": 1, "disagree": 0}, "mean_difference": 5.4, "mean_absolute_difference_as_percent_of_the_mean_size": 12.5, "mean_absolute_difference_in_changes_between_members_as_percent_of_their_mean_size": 2.1}, "CCSD(T) against ωB97M-V": {"on_each_member's_sign": {"agree": 2, "disagree": 0}, "on_each_pair's_order": {"agree": 1, "disagree": 0}, "mean_difference": 4.5, "mean_absolute_difference_as_percent_of_the_mean_size": 10.4, "mean_absolute_difference_in_changes_between_members_as_percent_of_their_mean_size": 9.2}, "ωB97M-V in C-PCM against ωB97M-V": {"on_each_member's_sign": {"agree": 2, "disagree": 0}, "on_each_pair's_order": {"agree": 1, "disagree": 0}, "mean_difference": -3.25, "mean_absolute_difference_as_percent_of_the_mean_size": 12.9, "mean_absolute_difference_in_changes_between_members_as_percent_of_their_mean_size": 19.6}}}]}